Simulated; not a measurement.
{"series": "Adsorption of Cl on layered materials", "what_changes": "the material", "about": "These values are gathered from the members' own records, and the series may have further members that aren't given here. A pair of members is compared in the methods that have both. The methods disagree on it if two put it in opposite orders, each by more than any stated margin, and it's otherwise too close to tell if one is within that margin. Signs are counted likewise. A percentage is null where the mean size is within the margin. Agreement between methods doesn't show that they're right.", "quantities": [{"quantity": "adsorption energy, in eV", "methods_and_checks": ["Plane-wave PAW DFT, with one adsorbate in a periodic slab's cell. A learned potential proposed the poses, r²SCAN+rVV10 relaxed the best, and the other functionals took its lowest structure, which they relaxed again on metals and left as it was elsewhere, so another form may be lower in them. Each value is for the lowest structure found in which the adsorbate stays whole, counted from the clean slab and the free adsorbate, and is negative for binding. A member that reacted in every start, or in effect in its lowest structure, is missing. Reactions weren't searched for and no barrier was calculated, so a member with no remark on a lower product may be only metastable too. Members can also differ in their cell, as each one's coverage shows, and unlike surfaces in their slab's thickness and in how fully they're ended."], "members": [{"member": "a free sheet of graphene", "note": "0.8 per nm²; no bond to the surface; its class is unchecked against measurements", "r²SCAN+rVV10": -0.84, "rev-vdW-DF2": -0.99, "RPBE-D3": -0.93}, {"member": "graphite(0001)", "note": "0.8 per nm²; no bond to the surface; its class is unchecked against measurements", "r²SCAN+rVV10": -0.89, "rev-vdW-DF2": -1.03, "RPBE-D3": -0.96}, {"member": "a free monolayer of h-BN", "note": "0.7 per nm²; Cl partly bonded to the surface's N at 2.54 Å; its class is unchecked against measurements", "r²SCAN+rVV10": -0.65, "rev-vdW-DF2": -0.73, "RPBE-D3": -0.62, "HSE06-D3": -0.51, "ωB97M-V": -0.37}, {"member": "a free monolayer of MoS₂", "note": "0.7 per nm²; Cl bonded to the surface's S at 2.41 Å; its class is unchecked against measurements", "r²SCAN+rVV10": -0.85, "rev-vdW-DF2": -0.98, "RPBE-D3": -0.86, "HSE06-D3": -0.8, "ωB97M-V": -0.46}, {"member": "a free monolayer of MoSe₂", "note": "0.7 per nm²; Cl bonded to the surface's Se at 2.53 Å; its class is unchecked against measurements", "r²SCAN+rVV10": -1.01, "rev-vdW-DF2": -1.15, "RPBE-D3": -1.06, "HSE06-D3": -0.99, "ωB97M-V": -0.64}, {"member": "a free monolayer of WS₂", "note": "0.7 per nm²; Cl bonded to the surface's S at 2.46 Å; its class is unchecked against measurements", "r²SCAN+rVV10": -0.81, "rev-vdW-DF2": -0.94, "RPBE-D3": -0.84, "HSE06-D3": -0.78, "ωB97M-V": -0.44}, {"member": "a free monolayer of WSe₂", "note": "0.7 per nm²; Cl bonded to the surface's Se at 2.57 Å; its class is unchecked against measurements", "r²SCAN+rVV10": -0.98, "rev-vdW-DF2": -1.12, "RPBE-D3": -1.03, "HSE06-D3": -0.95, "ωB97M-V": -0.6}], "agreement": {"margin": 0.05, "all methods": {"on_each_member's_sign": {"agree": 7, "disagree": 0}, "on_each_pair's_order": {"agree": 15, "disagree": 0, "too_close_to_tell": 6}}, "rev-vdW-DF2 against r²SCAN+rVV10": {"on_each_member's_sign": {"agree": 7, "disagree": 0}, "on_each_pair's_order": {"agree": 15, "disagree": 0, "too_close_to_tell": 6}, "mean_difference": -0.13, "mean_absolute_difference_as_percent_of_the_mean_size": 15.1, "mean_absolute_difference_in_changes_between_members_as_percent_of_their_mean_size": 16.3}, "RPBE-D3 against r²SCAN+rVV10": {"on_each_member's_sign": {"agree": 7, "disagree": 0}, "on_each_pair's_order": {"agree": 15, "disagree": 0, "too_close_to_tell": 6}, "mean_difference": -0.0386, "mean_absolute_difference_as_percent_of_the_mean_size": 5.5, "mean_absolute_difference_in_changes_between_members_as_percent_of_their_mean_size": 34.0}, "HSE06-D3 against r²SCAN+rVV10": {"on_each_member's_sign": {"agree": 5, "disagree": 0}, "on_each_pair's_order": {"agree": 8, "disagree": 0, "too_close_to_tell": 2}, "mean_difference": 0.054, "mean_absolute_difference_as_percent_of_the_mean_size": 6.3, "mean_absolute_difference_in_changes_between_members_as_percent_of_their_mean_size": 29.2}, "ωB97M-V against r²SCAN+rVV10": {"on_each_member's_sign": {"agree": 5, "disagree": 0}, "on_each_pair's_order": {"agree": 8, "disagree": 0, "too_close_to_tell": 2}, "mean_difference": 0.358, "mean_absolute_difference_as_percent_of_the_mean_size": 41.6, "mean_absolute_difference_in_changes_between_members_as_percent_of_their_mean_size": 25.8}}}]}